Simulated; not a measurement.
{"series": "Ordered monolayers: R–PO(OH)₂ → RPO₃* + H₂; bare Al(111); 3.63 molecules per nm²", "what_changes": "the tail", "about": "These values are gathered from the members' own records, and the series may have further members that aren't given here. A pair of members is compared in the methods that have both. The methods disagree on it if two put it in opposite orders, each by more than any stated margin, and it's otherwise too close to tell if one is within that margin. Signs are counted likewise. A percentage is null where the mean size is within the margin. Agreement between methods doesn't show that they're right.", "quantities": [{"quantity": "the energy of the equation, per molecule, in eV", "methods_and_checks": ["Plane-wave PAW DFT in VASP 6.6.1, at 0 K with no vibrations. rev-vdW-DF2 relaxed the structures, and r²SCAN+rVV10, optB88-vdW and BEEF-vdW are single points on those. This slab is thin: in single points with six more planes, three layers bound 0.05 to 0.14 eV (3 to 4%) more weakly, and their changes of work function were up to 0.1 eV (8%) more negative. These calculations missed our marks against measured monolayers, as their changes of work function are off by 69 to 87%, mostly too negative, and their energies are unchecked. A second, harder search of 55 random layers found a packing over 0.1 eV lower for 3 of them, by up to 0.3 eV (16%). It moved their changes of work function, which depend strongly on the packing, by about 0.14 eV (12%) on average, and by up to 1.6 eV."], "members": [{"member": "R = butyl", "rev-vdW-DF2": -3.47, "r²SCAN+rVV10": -3.58, "optB88-vdW": -3.79, "BEEF-vdW": -3.3}, {"member": "R = phenyl", "rev-vdW-DF2": -3.52, "r²SCAN+rVV10": -3.64, "optB88-vdW": -3.85, "BEEF-vdW": -3.34}, {"member": "R = octyl", "rev-vdW-DF2": -3.77, "r²SCAN+rVV10": -3.87, "optB88-vdW": -4.23, "BEEF-vdW": -3.58}, {"member": "R = 1H,1H,2H,2H-perfluorodecyl", "rev-vdW-DF2": -3.87, "r²SCAN+rVV10": -4.19, "optB88-vdW": -4.62, "BEEF-vdW": -3.85}, {"member": "R = dodecyl", "rev-vdW-DF2": -4.12, "r²SCAN+rVV10": -4.21, "optB88-vdW": -4.72, "BEEF-vdW": -3.84}, {"member": "R = octadecyl", "rev-vdW-DF2": -4.64, "r²SCAN+rVV10": -4.72, "optB88-vdW": -5.44, "BEEF-vdW": -4.32}], "agreement": {"margin": 0.1, "all methods": {"on_each_member's_sign": {"agree": 6, "disagree": 0}, "on_each_pair's_order": {"agree": 12, "disagree": 0, "too_close_to_tell": 3}}, "r²SCAN+rVV10 against rev-vdW-DF2": {"on_each_member's_sign": {"agree": 6, "disagree": 0}, "on_each_pair's_order": {"agree": 12, "disagree": 0, "too_close_to_tell": 3}, "mean_difference": -0.137, "mean_absolute_difference_as_percent_of_the_mean_size": 3.5, "mean_absolute_difference_in_changes_between_members_as_percent_of_their_mean_size": 16.8}, "optB88-vdW against rev-vdW-DF2": {"on_each_member's_sign": {"agree": 6, "disagree": 0}, "on_each_pair's_order": {"agree": 12, "disagree": 0, "too_close_to_tell": 3}, "mean_difference": -0.543, "mean_absolute_difference_as_percent_of_the_mean_size": 13.9, "mean_absolute_difference_in_changes_between_members_as_percent_of_their_mean_size": 49.0}, "BEEF-vdW against rev-vdW-DF2": {"on_each_member's_sign": {"agree": 6, "disagree": 0}, "on_each_pair's_order": {"agree": 12, "disagree": 0, "too_close_to_tell": 3}, "mean_difference": 0.193, "mean_absolute_difference_as_percent_of_the_mean_size": 5.0, "mean_absolute_difference_in_changes_between_members_as_percent_of_their_mean_size": 23.7}}}, {"quantity": "the change of work function, in eV", "methods_and_checks": ["Plane-wave PAW DFT in VASP 6.6.1, at 0 K with no vibrations. rev-vdW-DF2 relaxed the structures, and r²SCAN+rVV10, optB88-vdW and BEEF-vdW are single points on those. This slab is thin: in single points with six more planes, three layers bound 0.05 to 0.14 eV (3 to 4%) more weakly, and their changes of work function were up to 0.1 eV (8%) more negative. These calculations missed our marks against measured monolayers, as their changes of work function are off by 69 to 87%, mostly too negative, and their energies are unchecked. A second, harder search of 55 random layers found a packing over 0.1 eV lower for 3 of them, by up to 0.3 eV (16%). It moved their changes of work function, which depend strongly on the packing, by about 0.14 eV (12%) on average, and by up to 1.6 eV."], "members": [{"member": "R = butyl", "rev-vdW-DF2": -1.15, "r²SCAN+rVV10": -1.22, "optB88-vdW": -1.09, "BEEF-vdW": -1.01}, {"member": "R = phenyl", "rev-vdW-DF2": -1.24, "r²SCAN+rVV10": -1.32, "optB88-vdW": -1.19, "BEEF-vdW": -1.13}, {"member": "R = octyl", "rev-vdW-DF2": -1.16, "r²SCAN+rVV10": -1.24, "optB88-vdW": -1.11, "BEEF-vdW": -1.03}, {"member": "R = 1H,1H,2H,2H-perfluorodecyl", "rev-vdW-DF2": 0.93, "r²SCAN+rVV10": 0.86, "optB88-vdW": 1.01, "BEEF-vdW": 1.08}, {"member": "R = dodecyl", "rev-vdW-DF2": -1.17, "r²SCAN+rVV10": -1.25, "optB88-vdW": -1.11, "BEEF-vdW": -1.04}, {"member": "R = octadecyl", "rev-vdW-DF2": -1.17, "r²SCAN+rVV10": -1.23, "optB88-vdW": -1.1, "BEEF-vdW": -1.04}], "agreement": {"margin": 0.3, "all methods": {"on_each_member's_sign": {"agree": 6, "disagree": 0}, "on_each_pair's_order": {"agree": 5, "disagree": 0, "too_close_to_tell": 10}}, "r²SCAN+rVV10 against rev-vdW-DF2": {"on_each_member's_sign": {"agree": 6, "disagree": 0}, "on_each_pair's_order": {"agree": 5, "disagree": 0, "too_close_to_tell": 10}, "mean_difference": -0.0733, "mean_absolute_difference_as_percent_of_the_mean_size": 6.5, "mean_absolute_difference_in_changes_between_members_as_percent_of_their_mean_size": 1.3}, "optB88-vdW against rev-vdW-DF2": {"on_each_member's_sign": {"agree": 6, "disagree": 0}, "on_each_pair's_order": {"agree": 5, "disagree": 0, "too_close_to_tell": 10}, "mean_difference": 0.0617, "mean_absolute_difference_as_percent_of_the_mean_size": 5.4, "mean_absolute_difference_in_changes_between_members_as_percent_of_their_mean_size": 1.9}, "BEEF-vdW against rev-vdW-DF2": {"on_each_member's_sign": {"agree": 6, "disagree": 0}, "on_each_pair's_order": {"agree": 5, "disagree": 0, "too_close_to_tell": 10}, "mean_difference": 0.132, "mean_absolute_difference_as_percent_of_the_mean_size": 11.6, "mean_absolute_difference_in_changes_between_members_as_percent_of_their_mean_size": 2.1}}}]}